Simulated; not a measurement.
{"series": "Defects between the sites in wurtzite GaN, at the charge 0", "what_changes": "the guest", "about": "These values are gathered from the members' own records, and the series may have further members that aren't given here. A pair of members is compared in the methods that have both. The methods disagree on it if two put it in opposite orders, each by more than any stated margin, and it's otherwise too close to tell if one is within that margin. Signs are counted likewise. A percentage is null where the mean size is within the margin. Agreement between methods doesn't show that they're right.", "quantities": [{"quantity": "the relaxation volume, in Å³", "methods_and_checks": ["Plane-wave PAW DFT, from supercells' stresses, with each method on its own lattice. Against measurements, and as a share of their mean size, HSE06 missed the volumes of 12 dopants in Si, Ge, GaAs and diamond by 20% on average, the pressure shifts of 16 levels in Si, Ge, GaAs and InP by 19%, and the traceless dipoles of 6 defects in Si and diamond by 26%, with every clear sign right. Most of those levels' shifts are largely the band's own. No other host was checked, and so no oxide or nitride."], "members": [{"member": "an interstitial Au", "HSE06": 24.3, "DD-r²SCAN": 23.9, "r²SCAN": 25.2}, {"member": "an interstitial Ir", "HSE06": 22.9, "DD-r²SCAN": 22.7, "r²SCAN": 23.3}, {"member": "an interstitial N", "HSE06": 12.0, "DD-r²SCAN": 11.8, "r²SCAN": 12.1}, {"member": "an interstitial Ni", "HSE06": 12.9, "DD-r²SCAN": 12.7, "r²SCAN": 13.3}, {"member": "an interstitial O", "HSE06": 10.5, "DD-r²SCAN": 10.3, "r²SCAN": 10.6}, {"member": "an interstitial Pt", "HSE06": 22.8, "DD-r²SCAN": 22.5, "r²SCAN": 23.1}, {"member": "an interstitial Rh", "HSE06": 20.0, "DD-r²SCAN": 19.8, "r²SCAN": 20.6}, {"member": "an interstitial Ru", "HSE06": 21.0, "DD-r²SCAN": 20.9, "r²SCAN": 21.5}], "agreement": {"margin": 0.7, "all methods": {"on_each_member's_sign": {"agree": 8, "disagree": 0}, "on_each_pair's_order": {"agree": 27, "disagree": 0, "too_close_to_tell": 1}}, "DD-r²SCAN against HSE06": {"on_each_member's_sign": {"agree": 8, "disagree": 0}, "on_each_pair's_order": {"agree": 27, "disagree": 0, "too_close_to_tell": 1}, "mean_difference": -0.225, "mean_absolute_difference_as_percent_of_the_mean_size": 1.2, "mean_absolute_difference_in_changes_between_members_as_percent_of_their_mean_size": 1.4}, "r²SCAN against HSE06": {"on_each_member's_sign": {"agree": 8, "disagree": 0}, "on_each_pair's_order": {"agree": 27, "disagree": 0, "too_close_to_tell": 1}, "mean_difference": 0.413, "mean_absolute_difference_as_percent_of_the_mean_size": 2.3, "mean_absolute_difference_in_changes_between_members_as_percent_of_their_mean_size": 4.8}}}]}